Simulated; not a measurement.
{"property": "nucleation of a metal on a surface: a small cluster, flat against heaped", "metal": "W", "atoms": 2, "substrate": "Rh(111)", "series": ["W clusters on Rh(111), by the number of atoms", "Clusters of 2 atoms on Rh(111), by the metal", "Clusters of 2 W atoms, by the substrate"], "slab": "The slab was cut from the bulk crystal, and its lowest 32 atoms are held. Its cell has 64 atoms.", "method": "Plane-wave PAW DFT, with a dipole correction, a 3×3 k-mesh and 0.15 eV of Gaussian smearing, from which the energies are extrapolated to none. PBEsol (cutoff 420 eV) chose the structures. r²SCAN+rVV10 (450 eV) and RPBE (420 eV) relaxed those again wherever they give a value, with no wider search. Each of these has its own lattice constant. In the DFT code each final energy had a search for lower electronic states with collinear spins, which doesn't try every magnetic order. There is no spin–orbit, zero-point or thermal term, and no vibrations were calculated. The free atom is in each method's lowest state, which needn't be the real atom's.", "search": "The learned potentials PET-MAD-S v1.6.0 and PET-OMat-S v1.0.0 (with D3) relaxed 200 random, grown and altered starts, and any that split or came within 4.3 Å of its periodic image was dropped. PBEsol at 420 eV on a 2×2 k-mesh shifted off Γ began to relax 3 of their low structures, and went on with 1, of which 1 had the full settings. A potential also chose some of the relaxations' steps, but every structure here ends on DFT's own forces (at most 0.06 eV/Å, or 0.08 in the other relaxed methods).", "definitions": "A cluster is heaped if an atom sits on top of others, or stands over 1.2 Å above one and clearly further from the slab, so an upright one counts. Any other is called flat, and can be tilted, puckered or even three-dimensional. Either may be a saddle. One under which a bond of the slab has parted counts apart, as reacted. Reactions, alloying and defects weren't searched for. But for their difference, the energies are of the lower of flat and heaped, and a positive binding is a gain.", "known_errors": "This method missed our own marks against measurements. In r²SCAN+rVV10, dimers' binding on metals had a median error of 47% (0.09 eV; always guessing the measured median gives 34%), too strong in 6 of 14, with the right sign in 10 of 11 changes over 0.1 eV. Lone atoms' binding, nearly all on metals, had a median error of 26% (0.53 eV; always guessing the measured median gives 15%), too strong in 21 of 26, with the right sign in 48 of 62 changes over 0.1 eV. Whether the flat cluster of six is the lower gave the observed wetting in 50 of 59 pairs, and wrongly said 'wets' in 9 and 'does not wet' in 0, while guessing that metals alone are wetted gets 50. No nitride, silica or passivated face was among these. A search of twice the effort from another seed, on 25 random pairs of this sort, ended over 0.1 eV lower for 8 of 129 structures and as much higher for 1 (by at most 1.2 eV, or 11% of that one's binding against free atoms). It found 6 forms that the first hadn't, and missed 3. With a denser mesh (and a metal one layer thicker) or a wider sheet, the binding per atom of 12 clusters of four against free atoms moved by at most 0.09 eV (2%). Heaped less flat moved by at most 0.11 eV (10% of its mean size), but for one case whose new search missed the lowest heap, by 2.0 eV.", "doubts": ["Some of these results are doubtful; see the notes after them."], "energies_eV": {"binding per atom, against lone adatoms": {"PBEsol": -0.11, "r²SCAN+rVV10": -0.09, "RPBE": -0.13}, "binding of the last atom, against a lone adatom": {"PBEsol": -0.23, "r²SCAN+rVV10": -0.19, "RPBE": -0.27}, "energy per atom over the bulk metal": {"PBEsol": 1.99, "r²SCAN+rVV10": 2.08, "RPBE": 1.88}, "binding per atom, against free atoms": {"PBEsol": 7.15, "r²SCAN+rVV10": 6.28, "RPBE": 5.78}}, "agreement_on_the_sign": {"binding per atom, against lone adatoms": "all 3 methods agree"}, "forms_not_found": {"heaped": "The potentials' search gave no heaped structure, so DFT tried none."}, "structures_in_PBEsol": {"surface_cell_ang": [[10.69, 0.0], [5.35, 9.26]], "flat": {"shape": "a line", "raised_atoms": 0, "distances_between_neighbours_ang": [2.64], "each_atom's_nearest_in_the_slab_ang": ["Rh 2.27, Rh 2.41, Rh 2.44", "Rh 2.27, Rh 2.41, Rh 2.44"], "heights_over_the_clean_slab's_highest_atom_but_H_ang": [1.81, 1.81], "largest_move_of_a_slab_atom_but_H_ang": 0.19, "bader_charge_e": 1.13, "atoms'_Hirshfeld_moments_muB": [0.0, 0.0], "moment_of_the_cell_muB": 0.0, "work_function_eV": 4.21, "binding_within_the_cluster_lifted_off_and_frozen_eV": 3.29, "binding_of_that_frozen_cluster_to_the_slab_eV": 11.01, "distance_to_its_periodic_image_ang": 8.1, "atoms_from_its_middle_ang": ["W -1.32 0.00 0.00", "W 1.32 0.00 0.00"], "nearest_slab_atoms_ang": ["Rh -1.34 -1.53 -1.68", "Rh 1.34 -1.53 -1.68", "Rh 2.73 0.97 -1.70", "Rh -2.73 0.97 -1.70", "Rh 0.00 1.02 -1.78"]}}, "lone_adatom": {"binding_against_the_free_atom_eV": {"PBEsol": 7.27, "r²SCAN+rVV10": 6.37, "RPBE": 5.91}, "in_PBEsol": {"each_atom's_nearest_in_the_slab_ang": ["Rh 2.28, Rh 2.28, Rh 2.29"], "heights_over_the_clean_slab's_highest_atom_but_H_ang": [1.66], "largest_move_of_a_slab_atom_but_H_ang": 0.17, "bader_charge_e": 0.74, "atoms'_Hirshfeld_moments_muB": [0.0], "moment_of_the_cell_muB": 0.0, "work_function_eV": 4.52}}, "free_atom's_unpaired_electrons": {"PBEsol": 6.0, "r²SCAN+rVV10": 6.0, "RPBE": 6.0}, "bulk_metal_cohesive_energy_eV": {"PBEsol": 9.14, "r²SCAN+rVV10": 8.35, "RPBE": 7.65}, "clean_slab_in_PBEsol": {"work_function_eV": 5.29}, "notes_on_the_results": {"doubts": ["The clean slab is magnetic in r²SCAN+rVV10, which may be an artefact, and the energies there include whatever of that magnetism the metal quenches."]}, "run_times": ["search for a cluster's structures on the learned potential PET-MAD-S v1.6.0, 2 runs (65 to 66 atoms): 145 to 347 s each on 8 vCPUs (AMD EPYC).", "search for a cluster's structures on the learned potential PET-OMat-S v1.0.0, 2 runs (65 to 66 atoms): 81 to 160 s each on 8 vCPUs (AMD EPYC, Intel Xeon).", "PBEsol points of a first look at a cluster (first steps chosen on PET-MAD-S v1.6.0, corrected to them), in the DFT code, 4 runs (65 to 66 atoms): 232 to 488 s each on 8 vCPUs (AMD EPYC 9755, Intel Xeon).", "PBEsol points of a first look at a cluster (first steps chosen on PET-OMat-S v1.0.0, corrected to them), in the DFT code, 3 runs (65 to 66 atoms): 221 to 332 s each on 8 vCPUs (AMD EPYC 9755, Intel Xeon).", "PBEsol points that relax a cluster, with the search for lower states (first steps chosen on PET-MAD-S v1.6.0, corrected to them), in the DFT code, 2 runs (65 to 66 atoms): 390 to 982 s each on 16 vCPUs (Intel Xeon, Intel Xeon 6975P-C).", "r²SCAN+rVV10 points that relax a cluster, with the search for lower states (first steps chosen on PET-MAD-S v1.6.0, corrected to them), in the DFT code, 2 runs (65 to 66 atoms): 664 to 1,028 s each on 16 vCPUs (AMD EPYC 9755, Intel Xeon).", "RPBE points that relax a cluster, with the search for lower states (first steps chosen on PET-MAD-S v1.6.0, corrected to them), in the DFT code, 2 runs (65 to 66 atoms): 392 to 900 s each on 16 vCPUs (Intel Xeon 6975P-C).", "PBEsol single points of a cluster lifted off its slab, with the search for lower states, in the DFT code (2 atoms): 21 s on 8 vCPUs (AMD EPYC 9755).", "r²SCAN+rVV10 relaxation of a bulk metal in the DFT code, 2 runs (1 atoms): 9 s each on 8 vCPUs (AMD EPYC).", "r²SCAN+rVV10 relaxation of a clean slab (64 atoms): 2,355 s on 16 vCPUs (Intel Xeon).", "PBEsol relaxation of a bulk metal in the DFT code, 2 runs (1 atoms): 8 s each on 8 vCPUs (AMD EPYC).", "PBEsol relaxation of a clean slab, 2 runs (64 atoms): 54 to 600 s each on 16 vCPUs (AMD EPYC, Intel Xeon).", "test of whether clusters break a slab's bonds, on the learned potential PET-MAD-S v1.6.0 (68 atoms): 89 s on 4 vCPUs (Intel Xeon).", "test of whether clusters break a slab's bonds, on the learned potential PET-OMat-S v1.0.0 (68 atoms): 49 s on 4 vCPUs (Intel Xeon).", "PBEsol points that relax a cluster (first steps chosen on PET-MAD-S v1.6.0, corrected to them), in the DFT code (65 atoms): 109 s on 8 vCPUs (Intel Xeon).", "RPBE relaxation of a bulk metal in the DFT code, 2 runs (1 atoms): 7 to 8 s each on 8 vCPUs (AMD EPYC).", "RPBE relaxation of a clean slab, 2 runs (64 atoms): 99 to 563 s each on 16 vCPUs (Intel Xeon).", "PBEsol single point of a clean slab, with the search for lower states, in the DFT code (64 atoms): 215 s on 16 vCPUs (AMD EPYC).", "PBEsol states of a free atom in the DFT code (1 atoms): 13 s on 8 vCPUs (AMD EPYC).", "r²SCAN+rVV10 single point of a clean slab, with the search for lower states, in the DFT code (64 atoms): 660 s on 16 vCPUs (Intel Xeon).", "r²SCAN+rVV10 states of a free atom in the DFT code (1 atoms): 31 s on 8 vCPUs (AMD EPYC).", "RPBE single point of a clean slab, with the search for lower states, in the DFT code (64 atoms): 934 s on 16 vCPUs (Intel Xeon).", "RPBE states of a free atom in the DFT code (1 atoms): 13 s on 8 vCPUs (AMD EPYC)."]}